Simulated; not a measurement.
{"formula": "Sc4IrCl4", "space_group": "C2/c", "property": "orbital make-up of the electronic states", "method": {"name": "r²SCAN, with Löwdin's projections of the states", "program": "our DFT code", "known_error": "In our tests on 61 crystals, our DFT code and VASP agreed within 0.05 eV on a centre and 1 point on a share nine times in ten, but another choice of orbitals often changes a share by 10 to 60% of itself, and typically moves a centre by 0.1 eV, or by 0.3 for an early metal's d and 0.7 for a metal's p."}, "notes": ["Our DFT code projects the states on free atoms' orbitals, made orthogonal by Löwdin's method, and our own script averages over energy, so counts and shares are approximate.", "A shell's centre is the mean energy of the middle 80% of its filled states, over all its element's atoms, and its marks are the means around their 10% and 90% points. Its count includes its share of the bonds, so a formally empty shell has one too.", "Energies are from the Fermi level, and states are counted down to −12 eV, or −17 for Sc 3d and Cl 3p. A shell may have gaps between its marks, so its centre is a mean and needn't be a level. Weight in a distant band can pull a mark far out, and the centre too.", "Densities of states are of both spins, and are converged to about 5%, except beside narrow peaks and in dips. Those at the Fermi level are averaged over about 0.1 eV, so beside a steep edge they take in its tail.", "The rest of the states lies in shells that aren't named, such as most elements' outer s, or in no orbital, as between the atoms. Most metals' empty p shells aren't projected on, so their neighbours' counts and shares take in part of that weight.", "The d shell of Sc is wide enough to take in part of the neighbours' states, so its weight in the filled states and at the Fermi level can be too high.", "These states are calculated without spin–orbit coupling, which would split Ir 5d."], "structure": {"cell": {"a": 11.232, "b": 11.13, "c": 6.325, "beta": 90.46}, "sites": [["Sc", "8f", 0.0797, 0.1871, 0.4862], ["Sc", "8f", 0.1777, 0.0774, 0.0128], ["Ir", "4e", 0, 0.9702, 0.25], ["Cl", "8f", 0.1213, 0.3032, 0.1093], ["Cl", "8f", 0.1945, 0.3878, 0.6108]], "relaxed_in": "r²SCAN", "starting_structure": "a guess, made by putting other elements into another crystal's structure, and relaxing or resizing it with learned potentials"}, "values": {"filled_shells": {"Sc 3d": {"electrons_per_atom": 1.8, "centre_eV": -2.81, "lower_mark_eV": -7.0, "upper_mark_eV": -0.5}, "Ir 5d": {"electrons_per_atom": 7.9, "centre_eV": -3.51, "lower_mark_eV": -4.1, "upper_mark_eV": -2.8}, "Cl 3p": {"electrons_per_atom": 5.5, "centre_eV": -6.77, "lower_mark_eV": -7.9, "upper_mark_eV": -5.6}}, "states_at_the_fermi_level_per_eV_per_atom": 0.41, "mean_states_per_eV_per_atom_in_ranges_from_the_fermi_level": {"−1.5 to 0 eV": 0.36, "−0.3 to 0 eV": 0.22, "0 to 0.3 eV": 0.53, "0 to 1.5 eV": 1.03}, "shares_at_the_fermi_level_percent": {"Sc 3d": 87, "Ir 5d": 5, "Cl 3p": 2, "the rest": 6}, "states_at_the_fermi_level_per_eV_per_atom_of_its_element": {"Sc 3d": 0.8, "Ir 5d": 0.19, "Cl 3p": 0.017}}, "ground_state": {"method": "r²SCAN", "program": "our DFT code", "energy_above_hull_meV_per_atom": 23, "magnetic_order": "none"}, "notes_on_the_results": {"notes": ["Within 1.5 eV of the Fermi level the density of states, per eV and atom and averaged over about 0.1 eV, is highest (1.53) at +0.90 eV. Within 1.5 eV of the Fermi level it is lowest (0.081) at −0.40 eV."]}, "run_times": {"this_property": ["Our DFT code, r²SCAN single point with density of states (18 atoms, 150 k-points, 891-point k-mesh for the density of states): 2.6 min on 16 vCPUs (Intel Xeon)."]}}